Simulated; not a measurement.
{"formula": "NaCmCl4", "space_group": "P-1", "property": "effective masses", "method": {"name": "r²SCAN+rVV10 without spin–orbit coupling or phonons, as the bare bands' conductivity masses, averaged over each edge's carriers at 300 K", "program": "The DFT code and BoltzTraP2 26.3.1"}, "notes": ["A carrier's mass is the harmonic mean over directions.", "The distance to the next band is the least at one k-point, among the states within 0.1 eV of the edge.", "The moments are held in their order, which a real crystal may have lost at 300 K. Another order, even of nearly the same energy, can halve or double a heavy mass.", "Values are capped at 50 mₑ. A heavier mass is only rough, and the interpolation's noise can make it far too light.", "In reality an actinide's 5f bands are much changed by spin–orbit coupling and by correlation, which are left out, so the figures for any edge that is made of them are only a rough guide.", "Coordinates of k are in the reciprocal axes of the conventional cell.", "The remaining notes are on the crystal's structure and ground state.", "Nearly all the compounds of Cm from which the hull is built are copies of like elements' compounds, so a missing competing phase is likelier than usual.", "The gap of a halide in r²SCAN+rVV10 is typically 25 to 35% too narrow, by our tests.", "With spin–orbit coupling a gap in r²SCAN+rVV10 is usually too narrow, so it needn't be nearer the real one than the gap without.", "r²SCAN+rVV10 can choose the wrong magnetic order, or give one to a crystal that really has none."], "caution": "Some of these results are doubtful; see the notes after them.", "values": {"electron_mass_mₑ": "over 50", "electron_masses_by_direction_mₑ": {"at 5° from [1−10]": "over 50", "at 7° from [110]": "over 50", "along c": "over 50"}, "electron_density_of_states_mass_mₑ": 26, "effective_density_of_conduction_states_at_300_K_per_cm3": 3.3e+21, "conduction_bottom_at": "zone-boundary point k = (0.5, 0.5, 0.5)", "distance_to_the_next_conduction_band_of_its_spin_eV": 0.04, "hole_mass_mₑ": 4.4, "hole_masses_by_direction_mₑ": {"at 8° from the normal to the ab plane": 2.1, "at 2° from b": 6.6, "at 9° from the normal to the bc plane": 20}, "hole_density_of_states_mass_mₑ": 5.4, "effective_density_of_valence_states_at_300_K_per_cm3": 3.1e+20, "valence_top_at": "Γ", "distance_to_the_next_valence_band_of_its_spin_eV": 0.04}, "structure": {"cell": {"a": 6.562, "b": 6.73, "c": 6.97, "alpha": 89.91, "beta": 88.68, "gamma": 80.56}, "sites": [["Na", "2i", 0.2235, 0.1895, 0.0436], ["Cm", "2i", 0.2118, 0.7026, 0.4423], ["Cl", "2i", 0.0603, 0.4963, 0.7534], ["Cl", "2i", 0.0833, 0.9947, 0.7215], ["Cl", "2i", 0.4011, 0.7844, 0.1209], ["Cl", "2i", 0.4176, 0.3012, 0.3845]], "relaxed_in": "r²SCAN+rVV10", "starting_structure": "a guess, made by putting other elements into another crystal's structure, with its cell estimated from like compounds, by learned potentials and a fit to DFT's volumes"}, "ground_state": {"method": "r²SCAN+rVV10", "program": "dft", "energy_above_hull_meV_per_atom": 23, "magnetic_order": "antiferromagnetic"}, "notes_on_the_results": {"notes": ["Electrons, whose edge lies at the zone-boundary point k = (0.5, 0.5, 0.5): 75 mₑ at 5° from [1−10], 190 at 7° from [110] and 3000 along c, with a harmonic mean of 160. Their density-of-states mass, with all bands and valleys, is 25.6 mₑ. At the edge's own wavevector, the next band of its spin lies 0.08 eV higher. Among the states within 0.1 eV of the edge, that vertical distance falls to about 0.04 eV.", "HSE06 puts the conduction bottom at zone-boundary point k = (0.5, 0, 0), so the electrons' masses may differ from these."], "on_the_method": {"known_error": "We have no test on magnets or on bands as narrow as its electrons' and holes', whose masses depend strongly on the functional, and whose real carriers often hop as small polarons."}}, "run_times": {"this_property": ["r²SCAN+rVV10 single point with band energies, 5 runs (12 atoms, 144 k-points, spin-polarised): from 1.9 min (bands at 91 k-points) to 4.2 min (bands at 320 k-points) on 16 vCPUs (Intel Xeon), summing to 16 min.", "BoltzTraP2, band interpolation and Boltzmann transport (12 atoms, 26 bands, 500 irreducible k-points): 21 s on 4 vCPUs (AMD EPYC).", "Together these used 4.4 vCPU-hours."]}}